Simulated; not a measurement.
{"reaction": "CuI + H2 → CuH2I", "what": "Oxidative addition in the gas: the metal inserts into the H–H bond of H2.", "about": "One reaction of two uncharged molecules in the gas. The first is a precursor for atomic layer or chemical vapour deposition, a fragment of one or the product of its earlier exchanges, and the other a co-reactant, etchant, by-product or radical that it may meet. Such reactions run where doses overlap, and are only analogues of those on a surface. The reaction was listed by rule, so the same pair may react faster in another way, and its molecules may never have been made. Each is taken as a monomer, though some, such as BH3 and many of Al's, dimerise. Formulas show which atoms are joined, and no multiple bonds.", "method": {"program": "PySCF 2.15.1, in Gaussian basis sets with density fitting. Elements beyond Kr have scalar-relativistic core potentials, and lighter ones no relativity.", "search": "The learned potential OrbMol-v2 searched each molecule's shapes, conformers and spins. It sought the path from random guesses with the bonds half made, and by drawing the free molecules together, and followed each saddle down on both sides. Isomers of one complex are taken to interconvert freely.", "structures": "The lowest few forms of each molecule and the lowest path's saddles were relaxed in ωB97X-D3(BJ), in def2-TZVP with def2-SVP on C and H. So were that path's intermediates, and the reactants' complex and the deepest one where the potential binds them by over 34 kJ/mol, in one whole spin. That functional also gave the harmonic vibrations (by finite differences), the dipoles, the Mayer bond orders and the Hirshfeld charges, whose free atoms are spherical, spin-restricted Hartree–Fock ones.", "energies": "Single points on those structures in def2-TZVPD, with no counterpoise correction. ωB97M-V is the main method, and each molecule has the spin that is lowest in it. Open shells are unrestricted, and so is a singlet saddle, pair's complex or molecule with a partly filled d shell, where ωB97X-D3(BJ) finds that lower. Those states were tested for stability only in that functional, from which the others start. The d⁰ molecules of Cr, Ru and Os were tested too, unless a doubt says otherwise, but are taken as open shells only where all four functionals prefer that by 8 kJ/mol or more, since exact exchange favours it. Other singlet molecules are restricted and untested. r²SCAN has no exact exchange, and usually puts barriers too low. Spin–orbit coupling is left out, but for the levels of free O, OH and halogen atoms, which are from separate first-order PBE0 runs in our DFT code.", "CCSD(T)": "On restricted Hartree–Fock orbitals with a frozen core, in def2-TZVPP, plus MP2's change on going to def2-QZVPP. It isn't extrapolated to a complete basis. Transition metals' outer s and p shells, and the d shells of Ga to Br and In to I, are correlated in these valence bases with no counterpoise correction, which overbinds their saddles and complexes (by up to 26 kJ/mol, or 39%, in a few tests in MP2).", "thermal_terms": "Ideal gases at 1 bar, of rigid rotors with unscaled harmonic vibrations, each in one conformer. The entropy of modes under about 100 cm⁻¹ is damped by Grimme's formula. All the methods share these terms.", "rates": "Transition-state theory from the free reactants over each saddle, with Eckart's tunnelling. That is in series with their meeting, as hard spheres 5 Å across, and with the products' parting, by detailed balance with such a meeting (or for a single product, with its falling apart at kT/h). They're forward rates, in the limit of high pressure, with any complex in a steady state. An error of 10 kJ/mol changes one eightfold at 300 °C. The shared entropies' error can be tenfold too, and isn't in the spread."}, "known_errors": ["Against measurements on small molecules, ωB97M-V missed three of our five marks. Its reaction enthalpies are off by 7 kJ/mol on average (8%) in 27 cases with no transition metal, which passed, and by 20 (24%) in 14 with one, which missed. Its 16 rates of abstraction are off threefold on average, which passed. Its 12 other rates are off twentyfold, and their changes between like cases by 106%, which missed. The worst are its only two of transition metals: Ti(NMe2)4 with NH3 is ten million times too slow, for no known reason, and Fe(CO)4 with H2, which changes spin, 20,000 times too fast. Its 20 activation energies are off by 7 kJ/mol (42%), which missed. In that order CCSD(T), which lacks that Ti case, is off by 6%, 16%, elevenfold, eightfold and 21%. Four more cases have no calculated rate. Nearly all the rates are of silanes and germanes, and none is of Mo, W, Ru, Rh or Ir, nor of an exchange between centres, a silylation, an addition to an oxo or a transfer of O.", "In 47 random cases with a rate, most of them small, a separate search from other random starts gave one over ten times higher in 1 (2%), by 300,000 times, and over ten times lower in 2.", "DFT refines only the potential's lowest saddle for a stage, unless that fails. "], "caution": "Some of these results are doubtful; see the notes after them.", "molecules": {"CuI": {"spin": "singlet", "charges_e": ["Cu +0.36"], "dipole_D": 5.15, "symmetry_number": 1}, "H2": {"spin": "singlet", "reacting_bonds": ["H–H 0.76 Å, order 1.00"], "dipole_D": 0.0, "symmetry_number": 2}, "CuH2I": {"spin": "triplet", "reacting_bonds": ["Cu–H 1.52 Å, order 0.72", "Cu–H 1.62 Å, order 0.56"], "charges_e": ["Cu +0.34"], "dipole_D": 0.76, "symmetry_number": 1}}, "the_parted_bond_in_the_product": "H–H 3.13 Å, order 0.04", "reaction_enthalpy_at_298_K_kJ_mol": {"ωB97M-V": 260.2, "PW6B95-D3(BJ)": 245.4, "PBE0-D3(BJ)": 229.9, "r²SCAN-D4": 182.5, "CCSD(T)": 266.8, "range": "84.3 kJ/mol, 36% of their mean size", "signs": "agree"}, "of_which_zero_point_kJ_mol": -1.9, "reaction_entropy_at_298_K_J_mol_K": -77.6, "ωB97M-V_reaction_free_energy_at_1_bar_kJ_mol": {"100 °C": 289.2, "200 °C": 297.2, "300 °C": 305.0, "400 °C": 312.9}, "paths": [{"whole_spin": "singlet", "tries": 240, "path": "None was found, which doesn't show that the reaction is slow.", "lowest_complexes_found": [{"what": "an intermediate with both the old and the new bonds", "enthalpy_over_the_free_reactants_at_298_K_kJ_mol": {"ωB97M-V": -53.8, "PW6B95-D3(BJ)": -50.1, "PBE0-D3(BJ)": -58.3, "r²SCAN-D4": -74.8, "range": "24.7 kJ/mol, 42% of their mean size", "signs": "agree"}, "entropy_at_298_K_J_mol_K": -103.4, "parting": ["H–H 0.80 Å, order 0.64"], "forming": ["Cu–H 1.69 Å, order 0.32", "Cu–H 1.69 Å, order 0.32"], "charge_on_the_first_reactants_atoms_e": -0.08}]}, {"whole_spin": "triplet", "tries": 192, "path": "The lowest found. A lower one may exist.", "stages": [{"saddle_between": "the reactants' complex and the product, by descents in DFT", "imaginary_mode_cm-1": "1271i", "enthalpy_over_the_free_reactants_at_298_K_kJ_mol": {"ωB97M-V": 328.5, "PW6B95-D3(BJ)": 314.9, "PBE0-D3(BJ)": 291.8, "r²SCAN-D4": 243.0, "CCSD(T)": 329.4, "range": "86.4 kJ/mol, 29% of their mean size", "signs": "agree"}, "of_which_zero_point_kJ_mol": -7.2, "entropy_at_298_K_J_mol_K": -81.1, "parting": ["H–H 1.29 Å, order 0.14"], "forming": ["Cu–H 1.52 Å, order 0.79", "Cu–H 1.84 Å, order 0.35"], "charge_on_the_first_reactants_atoms_e": 0.18, "spin_on_them": 1.38, "structure_Å": "Cu 0.00 0.00 0.00; I 2.11 -0.96 -0.59; H -0.72 0.34 1.30; H 0.38 -0.14 1.79"}]}], "rates": {"whole_spin": "triplet", "caution": "The singlet path has no rate, and may lie lower, so the real rate may be far higher than the one given.", "°C": [100, 200, 300, 400], "log10_rate_constant_cm3_per_molecule_and_s": {"ωB97M-V": [-56.1, -46.4, -40.1, -35.5], "PW6B95-D3(BJ)": [-54.2, -44.9, -38.8, -34.5], "PBE0-D3(BJ)": [-51.0, -42.4, -36.7, -32.7], "r²SCAN-D4": [-44.2, -37.0, -32.3, -28.9], "CCSD(T)": [-56.2, -46.5, -40.1, -35.6], "range": [12.0, 9.5, 7.8, 6.7]}, "ωB97M-V_log10_chance_per_collision": [-47.3, -37.7, -31.3, -26.9], "ωB97M-V_limited_at_300_°C_by": "a saddle", "ωB97M-V_tunnelling_factor_at_the_highest_saddle": [3.3, 2.0, 1.6, 1.4]}, "doubts": ["A single product has to lose its energy in collisions, so at a reactor's low pressure the rate can be far lower, or the product may fall apart in another way.", "The singlet path has no rate, and may lie lower, so the real rate may be far higher than the one given.", "Some of these results are doubtful; see the notes after them."], "notes_on_the_results": {"caution": ["No singlet minimum was found for CuH2I. In ωB97X-D3(BJ) every such start rearranged, the best to a form at least 326 kJ/mol lower, in which a new H–H bond has formed. So the values below are for a high-lying triplet, and not for what the pair would really form."], "doubts": ["CCSD(T) is unsure for CuH2I, whose T1 diagnostic is 0.070.", "In ωB97X-D3(BJ) CuH2I has a singlet form at least 326 kJ/mol lower, in which a new H–H bond has formed, so it may not last.", "CCSD(T) is unsure for the triplet saddle, whose T1 diagnostic is 0.069.", "The rate is the triplet path's, which the reactants in their lowest spins can reach only by a change of spin. That crossing wasn't calculated, and can make it far slower."]}, "run_times": ["search over shapes, conformers and spins, with the learned potential OrbMol-v2, 3 runs (2 to 4 atoms): 12 to 18 s each on 4 vCPUs (AMD EPYC, Intel Xeon).", "ωB97X-D3(BJ) relaxations and vibrations, and single points in four functionals, in PySCF, 2 runs (2 to 4 atoms): 67 to 251 s each on 16 vCPUs (AMD EPYC).", "ωB97X-D3(BJ) relaxations and vibrations, and single points in four functionals, in PySCF (2 atoms): 8 s on 4 vCPUs (AMD EPYC).", "search for a reaction's path, with the learned potential OrbMol-v2, 4 runs (4 atoms): 78 to 121 s each on 16 vCPUs (AMD EPYC, Intel Xeon).", "ωB97X-D3(BJ) relaxation of a complex, its vibrations, and single points in four functionals, in PySCF (4 atoms): 121 s on 4 vCPUs (AMD EPYC).", "ωB97X-D3(BJ) saddle search and vibrations, and single points in four functionals, in PySCF, 2 runs (4 atoms): 472 to 648 s each on 4 vCPUs (AMD EPYC).", "CCSD(T) in a triple-zeta basis, and MP2 in that and a quadruple-zeta one, in PySCF, 3 runs (4 atoms): 307 to 637 s each on 8 vCPUs (AMD EPYC, Intel Xeon).", "CCSD(T) in a triple-zeta basis, and MP2 in that and a quadruple-zeta one, in PySCF, 2 runs (2 atoms): 4 to 81 s each on 4 vCPUs (AMD EPYC)."]}